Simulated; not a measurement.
{"formula": "Sr2Bi2O7", "space_group": "Imma", "property": "surface energy and band edges", "of": {"face": "(0 1 0)", "terminations": ["2 O, with O at 0.25 Å beneath it as cut", "SrBiO, with 2 O at 1.42 Å beneath it as cut"]}, "method": {"name": "r²SCAN on a slab", "program": "dft"}, "notes": ["The cut breaks 16.2 Sr–O (2.58 to 2.94 Å) and 6.5 Bi–O (2.09 Å) bonds per nm², for the two new faces together.", "The slab's two sides differ, so its energy and stress are their means, and any pair of numbers is in the order of the terminations.", "The slab is bare and stoichiometric. A learned potential (PET-OMat) chose its cut.", "The values leave out spin–orbit coupling."], "caution": "Some of these results are doubtful; see the notes after them.", "values": {"mean_surface_energy_J_per_m2": null, "ionisation_energy_eV": null, "electron_affinity_eV": null}, "structure": {"cell": {"a": 7.814, "b": 10.811, "c": 7.892}, "sites": [["Sr", "4a", 0, 0, 0], ["Sr", "4c", 0.25, 0.25, 0.25], ["Bi", "4b", 0, 0, 0.5], ["Bi", "4d", 0.25, 0.25, 0.75], ["O", "4e", 0, 0.25, 0.8526], ["O", "8h", 0, 0.0949, 0.2747], ["O", "16j", 0.2115, 0.1185, 0.5599]], "relaxed_in": "r²SCAN", "starting_structure": "a guess, made by putting other elements into another crystal's structure, and relaxing or resizing it with learned potentials", "slab": {"atoms": 66, "thickness_A": 16.2, "surface_cell": {"a": 7.81, "b": 7.89, "gamma": 90.0}}}, "ground_state": {"method": "r²SCAN", "program": "dft", "energy_above_hull_meV_per_atom": 0, "magnetic_order": "none"}, "notes_on_the_results": {"notes": ["As cut, the slab seems to have an electric field inside, from a polar cut or from charge that passes between its sides, and it wasn't relaxed. Another termination of this face needn't have one. Such a field tilts a slab's levels, and makes its energy depend on its thickness. So its figures are unreliable, and none is given as a value.", "The remaining notes are on the crystal's structure and ground state.", "At its size, the gap in r²SCAN is typically 20 to 40% too narrow, by our tests, and can be under half the real one."], "on_the_method": {"known_error": "None applies, since it gives no value."}}, "run_times": {"this_property": ["The learned potential PET-OMat, first guess at the structure, which DFT may not use (22 atoms): 14 s on 4 vCPUs (AMD EPYC).", "The learned potential PET-OMat, screening and relaxations of candidate slabs, 5 runs (at most 128 atoms): from 2.1 min (1 face) to 8.6 min (12 faces) on 16 vCPUs, summing to 19 min.", "r²SCAN single point, 27 runs: from 28 s (44 atoms, 56 k-points) to 13 min (132 atoms, 35 k-points, cell with vacuum) on 16 vCPUs (AMD EPYC), summing to 85 min.", "r²SCAN single point, 4 runs (22 atoms): from 28 s (96 k-points) to 52 s (112 k-points) on 4 vCPUs (AMD EPYC), summing to 2.4 min.", "r²SCAN relaxation in a fixed cell, 3 runs (cell with vacuum): from 79 s (66 atoms, 9 k-points, 8 steps) to 5.9 min (110 atoms, 20 k-points, 6 steps) on 16 vCPUs (AMD EPYC), summing to 9.7 min.", "r²SCAN single point with band energies (110 atoms, 35 k-points, bands at 14 k-points, cell with vacuum): 9.9 min on 16 vCPUs (AMD EPYC).", "r²SCAN single point with band energies, 2 runs (22 atoms, bands at 1 k-point): 16 s (48 k-points) and 18 s (4×4×4 k-mesh) on 4 vCPUs (AMD EPYC).", "HSE06 single point with band energies (22 atoms, 48 k-points, bands at 3 k-points): 45 s on 16 vCPUs (AMD EPYC).", "HSE06 single point (66 atoms, 6 k-points, cell with vacuum): 2.6 h on 16 vCPUs (AMD EPYC).", "Together these used 75 vCPU-hours.", "These runs were for 8 cuts of its faces together."]}}